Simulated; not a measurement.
{"reaction": "HCl + SiH(OSiH3)3 → H2 + SiCl(OSiH3)3", "site": "SiH(OSiH3)3 stands for a hydride. The surface is silica.", "what": "Exchange. It breaks H–Cl and Si–H, and makes H–H and Si–Cl.", "about": "In area-selective deposition, unwanted growth often starts at a few sites or flaws of the surface that should stay bare. This is one first reaction at such a site, of a precursor, a fragment of one, an inhibitor, a co-reactant or a by-product. The second reactant is a small molecule that stands for one site of a surface, and its other groups only cap the bonds that would go on into the solid. It's free in the gas, so it lacks the solid's stiffness, crowding and neighbouring sites, and a cap that bends round and binds can set a value or a trend. Each molecule is taken as a monomer, though some dimerise, as many of Al's do. The entropies and rates are those of two free molecules, so they don't give a chance of sticking to a surface. The reaction was listed by rule, so the same pair may react faster in another way, and its molecules may never have been made. A complex may be held by a cap, and needn't be the lowest. Formulas show which atoms were joined at the start, and no multiple bonds.", "method": {"program": "PySCF 2.15.1, in Gaussian basis sets with density fitting. Elements beyond Kr have scalar-relativistic core potentials, and lighter ones no relativity.", "search": "The learned potential OrbMol-v2 searched each molecule's shapes, conformers and spins. It sought the path from random guesses with the bonds half made, and by drawing the free molecules together, and followed each saddle down on both sides. Isomers of one complex are taken to interconvert freely.", "structures": "The lowest few forms of each molecule and the lowest path's saddles were relaxed in ωB97X-D3(BJ), in def2-TZVP with def2-SVP on C and H. So were that path's intermediates, and the reactants' complex and the deepest one where the potential binds them by over 34 kJ/mol, in one whole spin. That functional also gave the harmonic vibrations (by finite differences), the dipoles, the Mayer bond orders and the Hirshfeld charges, whose free atoms are spherical, spin-restricted Hartree–Fock ones.", "energies": "Single points on those structures in def2-TZVPD, with no counterpoise correction. ωB97M-V is the main method, and each molecule has the spin that is lowest in it. Open shells are unrestricted, and so is a singlet saddle, pair's complex or molecule with a partly filled d shell, where ωB97X-D3(BJ) finds that lower. Those states were tested for stability only in that functional, from which the others start. The d⁰ molecules of Cr, Ru and Os were tested too, unless a doubt says otherwise, but are taken as open shells only where all four functionals prefer that by 8 kJ/mol or more, since exact exchange favours it. Other singlet molecules are restricted and untested. r²SCAN has no exact exchange, and usually puts barriers too low. Spin–orbit coupling is left out, but for the levels of free O, OH and halogen atoms, which are from separate first-order PBE0 runs in our DFT code.", "CCSD(T)": "On restricted Hartree–Fock orbitals with a frozen core, in def2-TZVPP, plus MP2's change on going to def2-QZVPP. It isn't extrapolated to a complete basis. Transition metals' outer s and p shells, and the d shells of Ga to Br and In to I, are correlated in these valence bases with no counterpoise correction, which overbinds their saddles and complexes (by up to 26 kJ/mol, or 39%, in a few tests in MP2).", "thermal_terms": "Ideal gases at 1 bar, of rigid rotors with unscaled harmonic vibrations, each in one conformer. The entropy of modes under about 100 cm⁻¹ is damped by Grimme's formula. All the methods share these terms.", "rates": "Transition-state theory from the free reactants over each saddle, with Eckart's tunnelling. That is in series with their meeting, as hard spheres 5 Å across, and with the products' parting, by detailed balance with such a meeting (or for a single product, with its falling apart at kT/h). They're forward rates, in the limit of high pressure, with any complex in a steady state. An error of 10 kJ/mol changes one eightfold at 300 °C. The shared entropies' error can be tenfold too, and isn't in the spread."}, "known_errors": ["Against measurements on small molecules, ωB97M-V missed three of our five marks. Its reaction enthalpies are off by 7 kJ/mol on average (8%) in 27 cases with no transition metal, which passed, and by 20 (24%) in 14 with one, which missed. Its 16 rates of abstraction are off threefold on average, which passed. Its 12 other rates are off twentyfold, and their changes between like cases by 106%, which missed. The worst are its only two of transition metals: Ti(NMe2)4 with NH3 is ten million times too slow, for no known reason, and Fe(CO)4 with H2, which changes spin, 20,000 times too fast. Its 20 activation energies are off by 7 kJ/mol (42%), which missed. In that order CCSD(T), which lacks that Ti case, is off by 6%, 16%, elevenfold, eightfold and 21%. Four more cases have no calculated rate. Nearly all the rates are of silanes and germanes, and none is of Mo, W, Ru, Rh or Ir, nor of an exchange between centres, a silylation, an addition to an oxo or a transfer of O.", "In 47 random cases with a rate, most of them small, a separate search from other random starts gave one over ten times higher in 1 (2%), by 300,000 times, and over ten times lower in 2.", "DFT refines only the potential's lowest saddle for a stage, unless that fails. ", "No site's model was checked against a measurement on a surface. So a small difference between two sites may be chance."], "molecules": {"HCl": {"spin": "singlet", "reacting_bonds": ["H–Cl 1.28 Å, order 0.99"], "dipole_D": 1.26, "symmetry_number": 1}, "SiH(OSiH3)3": {"spin": "singlet", "reacting_bonds": ["Si–H 1.47 Å, order 0.97"], "charges_e": ["Si +0.56"], "dipole_D": 0.9, "symmetry_number": 3}, "H2": {"spin": "singlet", "reacting_bonds": ["H–H 0.76 Å, order 1.00"], "dipole_D": 0.0, "symmetry_number": 2}, "SiCl(OSiH3)3": {"spin": "singlet", "reacting_bonds": ["Si–Cl 2.06 Å, order 1.12"], "charges_e": ["Si +0.57"], "dipole_D": 0.12, "symmetry_number": 3}}, "reaction_enthalpy_at_298_K_kJ_mol": {"ωB97M-V": -93.1, "PW6B95-D3(BJ)": -91.5, "PBE0-D3(BJ)": -91.4, "r²SCAN-D4": -100.3, "CCSD(T)": -91.9, "range": "8.9 kJ/mol, 10% of their mean size", "signs": "agree"}, "of_which_zero_point_kJ_mol": -10.7, "reaction_entropy_at_298_K_J_mol_K": -14.4, "ωB97M-V_reaction_free_energy_at_1_bar_kJ_mol": {"100 °C": -87.2, "200 °C": -85.3, "300 °C": -83.5, "400 °C": -81.8}, "paths": [{"whole_spin": "singlet", "tries": 200, "path": "The lowest found. A lower one may exist.", "stages": [{"saddle_between": "the reactants' complex and the products' complex, by descents on the potential, whose saddle is like this one", "imaginary_mode_cm-1": "589i", "enthalpy_over_the_free_reactants_at_298_K_kJ_mol": {"ωB97M-V": 129.8, "PW6B95-D3(BJ)": 123.3, "PBE0-D3(BJ)": 117.7, "r²SCAN-D4": 111.6, "CCSD(T)": 139.9, "range": "28.3 kJ/mol, 23% of their mean size", "signs": "agree"}, "of_which_zero_point_kJ_mol": 5.4, "entropy_at_298_K_J_mol_K": -153.2, "parting": ["H–Cl 1.80 Å, order 0.21", "Si–H 1.73 Å, order 0.37"], "forming": ["H–H 0.86 Å, order 0.53", "Si–Cl 2.64 Å, order 0.46"], "other_bonds_between_the_two": ["H–Si 1.81 Å, order 0.23"], "charge_on_the_first_reactants_atoms_e": -0.16, "structure_Å": "Cl 0.00 0.00 0.00; H -0.59 1.69 0.18; Si -2.43 4.12 -2.65; H -3.65 3.66 -1.95; H -2.34 5.59 -2.61; H -2.45 3.65 -4.06; O -1.09 3.52 -1.88; Si -0.54 2.02 -1.60; H -0.85 2.50 0.03; O 1.01 2.03 -1.95; Si 2.34 1.03 -1.89; H 3.30 1.65 -2.84; H 2.92 1.02 -0.54; H 2.00 -0.33 -2.37; O -1.61 1.05 -2.27; Si -1.93 -0.58 -2.44; H -2.82 -0.65 -3.62; H -0.69 -1.33 -2.72; H -2.64 -1.09 -1.25"}]}], "rates": {"°C": [100, 200, 300, 400], "log10_rate_constant_cm3_per_molecule_and_s": {"ωB97M-V": [-32.4, -28.4, -25.7, -23.7], "PW6B95-D3(BJ)": [-31.5, -27.6, -25.1, -23.2], "PBE0-D3(BJ)": [-30.7, -27.0, -24.6, -22.8], "r²SCAN-D4": [-29.9, -26.3, -24.0, -22.3], "CCSD(T)": [-33.8, -29.5, -26.6, -24.5], "range": [3.9, 3.2, 2.6, 2.2]}, "ωB97M-V_log10_chance_per_collision": [-23.0, -19.0, -16.4, -14.5], "ωB97M-V_limited_at_300_°C_by": "a saddle", "ωB97M-V_tunnelling_factor_at_the_highest_saddle": [1.3, 1.1, 1.1, 1.1]}, "run_times": ["search over shapes, conformers and spins, with the learned potential OrbMol-v2, 4 runs (2 to 17 atoms): 10 to 73 s each on 4 vCPUs (AMD EPYC, Intel Xeon).", "ωB97X-D3(BJ) relaxations and vibrations, and single points in four functionals, in PySCF, 2 runs (2 atoms): 8 s each on 4 vCPUs (AMD EPYC).", "ωB97X-D3(BJ) relaxations and vibrations, and single points in four functionals, in PySCF (17 atoms): 1,118 s on 8 vCPUs (AMD EPYC).", "ωB97X-D3(BJ) relaxations and vibrations, and single points in four functionals, in PySCF (17 atoms): 846 s on 16 vCPUs (AMD EPYC).", "search for a reaction's path, with the learned potential OrbMol-v2, 2 runs (19 atoms): 624 to 635 s each on 16 vCPUs (AMD EPYC).", "ωB97X-D3(BJ) saddle search and vibrations, and single points in four functionals, in PySCF (19 atoms): 1,370 s on 16 vCPUs (AMD EPYC).", "CCSD(T) in a triple-zeta basis, and MP2 in that and a quadruple-zeta one, in PySCF, 2 runs (17 to 19 atoms): 2,468 to 3,262 s each on 32 vCPUs (AMD EPYC, Intel Xeon).", "CCSD(T) in a triple-zeta basis, and MP2 in that and a quadruple-zeta one, in PySCF, 2 runs (2 atoms): 4 s each on 4 vCPUs (AMD EPYC).", "CCSD(T) in a triple-zeta basis, and MP2 in that and a quadruple-zeta one, in PySCF (17 atoms): 1,438 s on 16 vCPUs (AMD EPYC)."]}